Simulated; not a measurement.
{"formula": "Gd3BiO7", "space_group": "P-1", "property": "magnetic ordering temperature, exchange couplings and magnons", "method": {"name": "r²SCAN fit to collinear orders' energies, with a classical Monte Carlo", "program": "The DFT code and UppASD 6.0.2", "known_error": "Our tests had too few crystals with such spins to give its error."}, "notes": ["These values belong to the calculated collinear order, which may well not be the real one, and another order would have others.", "The couplings are from the energies of collinear orders, with the relaxed crystal held. 25 runs were made, in cells of up to 44 atoms. The k-meshes have 16 to 36 points.", "The model leaves out anisotropy, which can hold a collinear order against a small gain.", "The Curie–Weiss temperature is much rougher than an ordering temperature, and can have the wrong sign where couplings compete.", "A coupling's neighbours are the number of such pairs that an atom of its first site has, on average.", "With the same couplings, quantum spins S would have mean-field and Curie–Weiss temperatures (S + 1)/S times as large as these classical ones.", "The model leaves out the spins' dipolar energy, which matters where they order at a few kelvin.", "An element's sites are numbered as they come in the structure.", "The values leave out spin–orbit coupling.", "The remaining notes are on the crystal's structure and ground state.", "The gap in r²SCAN is typically 20 to 30% too narrow, by our tests.", "r²SCAN can choose the wrong magnetic order, or give one to a crystal that really has none."], "caution": "Some of these results are doubtful; see the notes after them.", "values": {"neel_temperature_K": null, "mean_field_temperature_K": null, "curie_weiss_temperature_K": -18, "model_keeps_the_order": false, "magnon_bandwidth_meV": null, "mean_spins_with_what_they_induce_μB": {"Gd1": 7.0, "Gd2": 7.0, "Gd3": 7.0}, "chief_couplings": [{"pair": "Gd2–Gd3", "distance_Å": 3.61, "neighbours": 1, "spins": "parallel", "J_meV": -0.84}, {"pair": "Gd2–Gd3", "distance_Å": 3.68, "neighbours": 1, "spins": "opposed", "J_meV": -0.7}, {"pair": "Gd2–Gd3", "distance_Å": 4.07, "neighbours": 1, "spins": "opposed", "J_meV": -0.67}, {"pair": "Gd1–Gd1", "distance_Å": 3.68, "neighbours": 1, "spins": "opposed", "J_meV": -0.97}, {"pair": "Gd1–Gd1", "distance_Å": 3.88, "neighbours": 1, "spins": "opposed", "J_meV": -0.18}, {"pair": "Gd1–Gd3", "distance_Å": 3.68, "neighbours": 2, "spins": "opposed", "J_meV": -0.69}, {"pair": "Gd1–Gd3", "distance_Å": 3.76, "neighbours": 1, "spins": "parallel", "J_meV": -0.5}, {"pair": "Gd2–Gd2", "distance_Å": 3.71, "neighbours": 1, "spins": "opposed", "J_meV": -0.98}, {"pair": "Gd1–Gd2", "distance_Å": 3.71, "neighbours": 1, "spins": "parallel", "J_meV": -0.89}, {"pair": "Gd1–Gd2", "distance_Å": 3.82, "neighbours": 1, "spins": "opposed", "J_meV": -0.35}, {"pair": "Gd1–Gd2", "distance_Å": 3.92, "neighbours": 1, "spins": "opposed", "J_meV": -0.22}, {"pair": "Gd1–Gd2", "distance_Å": 3.98, "neighbours": 1, "spins": "parallel", "J_meV": -0.18}, {"pair": "Gd3–Gd3", "distance_Å": 3.89, "neighbours": 1, "spins": "opposed", "J_meV": -0.13}, {"pair": "Gd3–Gd3", "distance_Å": 3.91, "neighbours": 1, "spins": "opposed", "J_meV": -0.3}]}, "structure": {"cell": {"a": 6.574, "b": 6.569, "c": 7.738, "alpha": 73.08, "beta": 89.76, "gamma": 81.45}, "sites": [["Gd", "2i", 0.2626, 0.479, 0.3856], ["Gd", "2i", 0.2689, 0.4638, 0.8824], ["Gd", "2i", 0.4617, 0.9953, 0.252], ["Bi", "1a", 0, 0, 0], ["Bi", "1b", 0, 0, 0.5], ["O", "2i", 0.0691, 0.6571, 0.6189], ["O", "2i", 0.0745, 0.6729, 0.039], ["O", "2i", 0.1161, 0.9063, 0.2742], ["O", "2i", 0.294, 0.0714, 0.514], ["O", "2i", 0.2974, 0.0744, 0.9521], ["O", "2i", 0.4427, 0.354, 0.1672], ["O", "2i", 0.4532, 0.3631, 0.6545]], "relaxed_in": "r²SCAN", "starting_structure": "a guess, made by putting other elements into another crystal's structure, and relaxing or resizing it with learned potentials"}, "ground_state": {"method": "r²SCAN", "program": "dft", "energy_above_hull_meV_per_atom": 0, "magnetic_order": "antiferromagnetic", "kind_of_order_is_decided_in_this_method": false}, "notes_on_the_results": {"notes": ["They are fitted to E = −Σ J e·e over pairs of unit vectors, so a positive J favours parallel spins. There are 16 couplings, out to 4.1 Å, which take in those of longer bonds. Of the couplings, 1 is too small to tell from none, and taken as none. The fit misses the energies by 0.02 meV per spin, where those energies span 3.1 meV per spin.", "All of one atom's couplings add up to: Gd1 +1.53, Gd2 +1.00, Gd3 +1.83 meV. In such a sum each counts as positive where it favours this order. In the model, parallel spins lie 3.1 meV per spin above this order, with the structure held.", "Cooled in UppASD, the model ends in a spiral or canted state, 0.23 meV per spin below this order. That gain is 23.7% of the cooled state's energy. In that state the Gd2–Gd3 pairs at 3.61 Å that are parallel in this order have a mean cosine of −0.76, and the Gd1–Gd2 pairs at 3.71 Å that are parallel in this order have a mean cosine of −0.52.", "In a classical Monte Carlo (UppASD) the cooled state orders at 2.1 K, against 7.5 K in mean field. Since that state isn't the collinear order that was calculated, neither of its temperatures is given as a value.", "The remaining notes are on the crystal's structure and ground state.", "An estimate puts this formula's other structure higher. It rests on a stored DFT result in the DFT code's r²SCAN+rVV10, shifted by a fit to the scale of the DFT code's r²SCAN. Only the shift depends on a structure that a learned potential relaxed.", "The magnetic order is undecided, since the lowest states are too close to rank with confidence."]}, "run_times": {"this_property": ["r²SCAN single point, 26 runs (spin-polarised): from 25 s (22 atoms, 36 k-points) to 3.5 min (44 atoms, 18 k-points) on 16 vCPUs, summing to 35 min.", "UppASD, classical Heisenberg Monte Carlo temperature scan with the model's ground state (6 spins and 25 couplings per cell, supercells of some thousands of spins): 27 s on 16 vCPUs (AMD EPYC).", "Together these used 9.4 vCPU-hours."]}}